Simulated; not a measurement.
{"film": "amorphous In–Zn oxide (In:Zn = 1:2)", "defect": "one H in an oxygen vacancy", "series": "Single H atoms in oxygen vacancies in amorphous In–Zn oxide (In:Zn = 1:2), from site to site", "method": "Plane-wave PAW DFT in our DFT code, at the one k-point (¼, ¼, ¼) and at the film's own fixed lattice. r²SCAN found the structures, with the middle of a smooth cutoff at 330 eV in the searches and then at 540 eV. HSE06, DD-PBE0 and HISS are single points at those structures, at 510 eV. DD-PBE0 has 1/ε∞ = 0.249 of exact exchange, by the film's calculated ε∞, and HISS is a double range-separated hybrid. An even number of electrons was relaxed without spin, and then tested for a lower magnetic state in r²SCAN, but in the hybrids only at saddles with a narrow gap. \"HSE06, relaxed\" is no single point, but has each structure converged again in HSE06. At each charge DFT relaxed starting structures about the site, and for a full shell that stayed there a learned potential proposed more. The lowest form at the site was taken, which needn't be the lowest in the cell. Where hops were searched, it then settled, step by step, into any lower minimum that it reaches with its electrons kept, either over less than 0.2 eV or, if that minimum is no hop away, by a way no higher than its lowest hop. Values are for the settled form unless they say otherwise. Only forms with the H on metal were searched, and a hydroxyl beside trapped electrons may lie lower. Further electrons count as the defect's if a metal within 4.2 Å of the H has a good share of them, so their trap may be a new bond beside it. Some starts at −1 moved metals or an O by 1 to 3 Å to make room for one, and how fast such a form arises is unknown. The learned potential followed up only the first round of those starts, and only where that gave a new or lower form. A hop moves an O or H by over 1.5 Å to another site, or changes what an H is bonded to. It keeps any trapped electrons at every minimum and saddle on its way, and in r²SCAN has a barrier back of at least 0.15 eV. Its barrier is r²SCAN's highest saddle over the start, with no zero-point energy or correction for images. Where it has several, those within 0.1 eV of that one were tested too, and some lower ones, as where its prefactor is large. Its rate adds the waiting time over any of them that lengthens the wait by a quarter or more in some method. An untested one may still be the slowest. A rate is along that one way, and counts no time in any minimum but the start. A hop's end may fall further. A single hop may be undone, so these aren't the activation energies of diffusion. Climbing-image nudged elastic bands (NEBs) ran towards the likeliest neighbouring minima. A saddle was sought at each hump, and any that converged was relaxed down both sides, until saddles, or NEBs with no hump, joined the two ends, or a few rounds had run. The lowest hops found are given, with each sort of end in turn. Rates are from harmonic transition-state theory with quantum modes and no thermal expansion, times Skodje and Truhlar's tunnelling factor for a parabolic barrier. A prefactor is one saddle's rate divided by exp(−barrier/kT), so it includes the zero-point energy, which the barrier leaves out. Every method's rate has r²SCAN's prefactor, in which any other mode within 15 cm⁻¹ of zero counts as 15. The modes are the whole cell's, at the lower cutoff. Structures and charges are r²SCAN's. In, Ga and Zn count as bonded to O within 2.65, 2.35 and 2.5 Å, and to H within 2.45, 2.2 and 2.25. A bond to O is broken or made if it passes that by 0.15 Å on both sides. Coordinates are in Å from the O, the vacant site, the H or the middle of two H.", "film's_making": "The film is modelled by 7 cubic, periodic and stoichiometric cells of 156 atoms, with no surface and no hydrogen of their own. A learned potential cooled each from a melt, at 10 K/ps from 1,900 to 700 K, at no pressure. 1 more of this film's cells was dropped for beginning to crystallise. r²SCAN relaxed the cells to zero pressure, though a cube keeps a shear stress of about 1 GPa, and aged them: it put a vacancy (neutral, and +2) or a proton at each O, or a hydride beside each metal atom, relaxed, undid that and relaxed again, and kept any form that was over 0.04 eV lower with no O–O or metal–metal bond. A wider search can still find lower ones. A sputtered or ALD film isn't made so, and its structure may differ.", "known_errors": "At 34 sites r²SCAN's search was repeated with twice the effort and another seed. Of their 50 lowest barriers, 37 stayed within 0.05 eV. The rest moved by a median of 24%, and three several-fold, mostly as the defect began in another form. At the full cutoff and with opposite finite differences, 12 hops' r²SCAN prefactors moved by 0.08 of a decade (root mean square; 20%), but the harmonic approximation itself wasn't tested. Converged again in cells eight times as large, in r²SCAN at the lower cutoff, 61 barriers moved by 0.10 eV (root mean square; 12% of their mean), and most where the defect rearranges the film widely. Nine more had saddles whose filled level lay over r²SCAN's conduction edge or within 0.3 eV of it, and at least four of those ionised. Even with their electrons kept at the defect, the nine fell by 25% on average (17% in HSE06 at those structures), and two by over 75%. At the same structures, 31 r²SCAN barriers differed in VASP by 0.05 eV (root mean square; 6%). Against the RPA at the same structures, 36 barriers of defects with H were on average 12% lower in r²SCAN, and 7 to 8% in HSE06 and DD-PBE0, while HISS's scattered by 12%. For 24 of bare vacancies, the root mean square difference was 5% in HSE06 and DD-PBE0, 10% in r²SCAN and 14% in HISS.", "lab_check": "We found no measured barrier or rate that is known to be this defect's, so these values are unchecked. Models of films' anneals and transistors' drift that were built on like calculations have missed their tests against measurements.", "cell": {"atoms": "In24 Zn48 O84", "side_Å": 12.46, "film's_density_g/cm³": 6.17}, "site": "cell 1, site 154 (In2Zn2), an O that was chosen at random, apart from its cell's others", "charges": [{"charge": "+1", "start": {"vacant_O_site_in_the_perfect_film": {"its_metals_(and_how_many_O_each_has)": "Zn at 2.02 Å (4 O), Zn at 2.04 Å (4 O), In at 2.09 Å (5 O), In at 2.16 Å (6 O)", "Bader_charge_e": -1.29, "electron's_potential_energy_over_the_mean_at_O_eV": -0.03}, "hydrogen_is": "H on metal", "hydrogen": [{"nearest_O_Å": 2.722, "its_metals": "Zn at 1.83 Å (3 O), In at 1.95 Å (4 O), In at 2.16 Å (5 O)", "Bader_charge_e": -0.49}]}, "search": "36 relaxations at neighbouring places, 23 NEBs and 32 saddles", "hops": [{"hop": "from H on metal to a hydroxyl", "saddles_on_the_way": 1, "H_moves_Å": [1.84], "film's_change": {"furthest_move": "O by 0.80 Å", "move_over_0.5_Å": "1 O", "bonds_broken": "1 In–O"}, "saddle": {"its_unstable_mode_moves_most": "H", "hydrogen": [{"nearest_O_Å": 1.401, "next_O_Å": 2.82, "between_those_O_Å": 3.91, "nearest_O's_metals": "Zn at 1.98 Å (4 O), Zn at 2.04 Å (4 O), In at 2.12 Å (4 O)", "its_metals": "In at 2.16 Å (5 O), Zn at 2.17 Å (3 O), In at 2.20 Å (4 O)", "Bader_charge_e": -0.06}], "atoms_within_3.5_Å_of_the_moving_H_xyz": "H 0.00 0.00 0.00; O -1.35 0.37 0.02; In 1.60 1.08 0.97; Zn 1.73 -1.06 -0.76; In -0.60 0.96 -1.88; O 1.32 -2.43 0.56; Zn -1.73 2.20 0.83; O 0.98 0.03 2.76; Zn -0.56 -2.86 0.53; O 0.25 2.71 1.22; Zn -2.80 -0.84 0.62; Zn -1.17 -0.21 3.03; O 1.99 2.42 -0.91; O -1.40 -0.70 -2.96; O 3.36 -0.24 0.02; O -0.81 -2.19 2.46; O 0.96 0.75 -3.23; O -2.30 -2.59 -0.19", "imaginary_wavenumber_cm⁻¹": 1424}, "end": {"hydrogen_is": "a hydroxyl", "hydrogen": [{"nearest_O_Å": 0.969, "next_O_Å": 2.7, "between_those_O_Å": 2.86, "nearest_O's_metals": "Zn at 2.01 Å (4 O), Zn at 2.12 Å (5 O), In at 2.31 Å (4 O)", "Bader_charge_e": 0.53}], "trapped_electrons": {"of_the_highest_filled_level": "In with 4 O has 12% (and gains 0.48 e), Zn with 3 O has 12% (and gains 0.31 e), In with 5 O has 7% (and gains 0.32 e)", "closest_of_those_metals": "Zn–In at 2.78 Å, against 2.99 in the perfect film"}}, "end_over_the_start_eV": {"r²SCAN": 0.28, "HSE06": 0.18, "DD-PBE0": 0.19, "HISS": 0.38, "HSE06, relaxed": 0.18}, "barrier_eV": {"r²SCAN": 1.31, "HSE06": 1.34, "DD-PBE0": 1.36, "HISS": 1.65, "HSE06, relaxed": 1.35}, "barrier's_range_across_methods": {"eV": 0.33, "percent_of_their_mean": 24}, "zero-point_change_eV": -0.1, "rates": {"100 °C": {"prefactor_THz": 3000.0, "log10_of_the_rate_per_second": {"r²SCAN": -2.3, "HSE06": -2.7, "DD-PBE0": -2.9, "HISS": -6.8, "HSE06, relaxed": -2.7}, "range_in_decades": 4.5, "H's_rate_over_D's": 5.7}, "250 °C": {"prefactor_THz": 610.0, "log10_of_the_rate_per_second": {"r²SCAN": 2.1, "HSE06": 1.8, "DD-PBE0": 1.7, "HISS": -1.1, "HSE06, relaxed": 1.8}, "range_in_decades": 3.2, "H's_rate_over_D's": 2.3}, "400 °C": {"prefactor_THz": 370.0, "log10_of_the_rate_per_second": {"r²SCAN": 4.7, "HSE06": 4.5, "DD-PBE0": 4.4, "HISS": 2.2, "HSE06, relaxed": 4.5}, "range_in_decades": 2.5, "H's_rate_over_D's": 1.9}}}, {"hop": "from H on metal to a hydroxyl", "saddles_on_the_way": 1, "H_moves_Å": [2.25], "film's_change": {"furthest_move": "O by 0.42 Å", "bonds_broken": "1 In–O"}, "saddle": {"its_unstable_mode_moves_most": "H", "hydrogen": [{"nearest_O_Å": 1.467, "its_metals": "In at 2.04 Å (4 O), In at 2.07 Å (5 O), Zn at 2.13 Å (3 O)", "Bader_charge_e": -0.13}], "atoms_within_3.5_Å_of_the_moving_H_xyz": "H 0.00 0.00 0.00; O 0.71 1.28 -0.15; In -1.84 -0.24 -0.85; In 0.40 0.00 2.03; Zn 0.43 -2.08 0.06; O -0.40 -0.31 -2.44; O 1.96 -1.31 1.03; Zn 1.06 1.05 -2.17; O -1.05 1.57 2.02; O -2.14 1.85 -1.00; In -0.78 2.94 0.32; In 2.75 1.41 0.69; O 0.75 -2.75 -1.74", "imaginary_wavenumber_cm⁻¹": 1367}, "end": {"hydrogen_is": "a hydroxyl", "hydrogen": [{"nearest_O_Å": 0.974, "next_O_Å": 2.44, "between_those_O_Å": 2.97, "nearest_O's_metals": "Zn at 2.09 Å (5 O), In at 2.27 Å (6 O), In at 2.31 Å (6 O)", "Bader_charge_e": 0.49}], "trapped_electrons": {"of_the_highest_filled_level": "In with 4 O has 11% (and gains 0.54 e), In with 4 O has 10% (and gains 0.43 e), Zn with 3 O has 9% (and gains 0.23 e)", "closest_of_those_metals": "In–Zn at 2.78 Å, against 2.99 in the perfect film"}}, "end_over_the_start_eV": {"r²SCAN": 0.35, "HSE06": 0.27, "DD-PBE0": 0.27, "HISS": 0.43, "HSE06, relaxed": 0.27}, "barrier_eV": {"r²SCAN": 1.39, "HSE06": 1.44, "DD-PBE0": 1.45, "HISS": 1.67, "HSE06, relaxed": 1.44}, "barrier's_range_across_methods": {"eV": 0.28, "percent_of_their_mean": 19}, "zero-point_change_eV": -0.06, "rates": {"100 °C": {"prefactor_THz": 460.0, "log10_of_the_rate_per_second": {"r²SCAN": -4.1, "HSE06": -4.8, "DD-PBE0": -4.9, "HISS": -7.9, "HSE06, relaxed": -4.7}, "range_in_decades": 3.8, "H's_rate_over_D's": 4.2}, "250 °C": {"prefactor_THz": 140.0, "log10_of_the_rate_per_second": {"r²SCAN": 0.7, "HSE06": 0.3, "DD-PBE0": 0.2, "HISS": -2.0, "HSE06, relaxed": 0.3}, "range_in_decades": 2.7, "H's_rate_over_D's": 2.1}, "400 °C": {"prefactor_THz": 94.0, "log10_of_the_rate_per_second": {"r²SCAN": 3.6, "HSE06": 3.2, "DD-PBE0": 3.1, "HISS": 1.5, "HSE06, relaxed": 3.2}, "range_in_decades": 2.1, "H's_rate_over_D's": 1.7}}}, {"hop": "H moves among the metals", "saddles_on_the_way": 1, "H_moves_Å": [3.35], "film's_change": {"furthest_move": "O by 1.02 Å", "move_over_0.5_Å": "1 O and 1 Zn", "bonds_broken": "1 In–O and 1 Zn–O", "bonds_made": "1 Zn–O"}, "saddle": {"its_unstable_mode_moves_most": "H", "hydrogen": [{"nearest_O_Å": 2.294, "its_metals": "Zn at 1.64 Å (3 O), Zn at 1.76 Å (4 O)", "Bader_charge_e": -0.37}], "atoms_within_3.5_Å_of_the_moving_H_xyz": "H 0.00 0.00 0.00; Zn -0.23 -1.45 0.75; Zn 0.16 1.41 -1.04; O 1.11 -0.52 1.94; O -1.50 0.49 -1.68; O -0.31 2.14 0.87; O -0.23 -2.08 -1.13; Zn 2.61 -0.75 0.60; In -0.59 0.91 2.68; In -3.01 0.68 -0.28; Zn 1.56 -1.84 -2.00; Zn -1.87 -1.42 -2.08; In 1.84 2.13 1.53; O 1.34 1.31 -2.70; O 3.00 -0.71 -1.30; O 1.93 2.70 -0.55; O -0.99 -2.57 2.08", "imaginary_wavenumber_cm⁻¹": 466}, "end": {"hydrogen_is": "H on metal", "hydrogen": [{"nearest_O_Å": 2.436, "its_metals": "Zn at 1.71 Å (4 O), Zn at 1.73 Å (4 O)", "Bader_charge_e": -0.45}]}, "end_over_the_start_eV": {"r²SCAN": 1.36, "HSE06": 1.35, "DD-PBE0": 1.36, "HISS": 1.48, "HSE06, relaxed": 1.35}, "barrier_eV": {"r²SCAN": 2.03, "HSE06": 2.11, "DD-PBE0": 2.12, "HISS": 2.33, "HSE06, relaxed": 2.11}, "barrier's_range_across_methods": {"eV": 0.3, "percent_of_their_mean": 14}, "zero-point_change_eV": -0.04, "rates": {"100 °C": {"prefactor_THz": 67.0, "log10_of_the_rate_per_second": {"r²SCAN": -13.6, "HSE06": -14.7, "DD-PBE0": -14.8, "HISS": -17.7, "HSE06, relaxed": -14.7}, "range_in_decades": 4.1, "H's_rate_over_D's": 1.3}, "250 °C": {"prefactor_THz": 63.0, "log10_of_the_rate_per_second": {"r²SCAN": -5.7, "HSE06": -6.6, "DD-PBE0": -6.6, "HISS": -8.7, "HSE06, relaxed": -6.5}, "range_in_decades": 2.9, "H's_rate_over_D's": 1.3}, "400 °C": {"prefactor_THz": 63.0, "log10_of_the_rate_per_second": {"r²SCAN": -1.4, "HSE06": -2.0, "DD-PBE0": -2.1, "HISS": -3.7, "HSE06, relaxed": -2.0}, "range_in_decades": 2.3, "H's_rate_over_D's": 1.3}}}]}], "note_on_the_runs": "A run of rough relaxations has up to four, with the time of all and the steps of the longest.", "run_times": ["rough r²SCAN relaxations of a search, in our DFT code, 9 runs (156 atoms): 162 to 339 s each on 8 vCPUs (AMD EPYC).", "rough r²SCAN bands, with their saddles and descents, in our DFT code, 23 runs (156 atoms): 173 to 1,108 s each on 8 vCPUs (AMD EPYC, Intel Xeon).", "r²SCAN saddle search and single point, in our DFT code, 3 runs (156 atoms): 153 to 200 s each on 8 vCPUs (AMD EPYC).", "single points in HSE06, DD-PBE0, HISS, with the search for lower states, in our DFT code, 6 runs (156 atoms): 35 to 82 s each on one H200.", "HSE06 saddle search and single point, in our DFT code, 3 runs (156 atoms): 23 to 35 s each on one H200.", "r²SCAN relaxation and single point, in our DFT code, 3 runs (156 atoms): 128 to 148 s each on 8 vCPUs (AMD EPYC).", "HSE06 relaxation and single point, in our DFT code, 3 runs (156 atoms): 18 to 27 s each on one H200.", "the whole cell's rough r²SCAN force constants, by finite differences, in our DFT code, 4 runs (156 atoms): 133 to 177 s each on one H200."]}